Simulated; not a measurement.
{"material": "Pnma MoO₃(100) on P-42₁m BaS₃(100)", "family": "junctions of semiconductors and insulators", "design": {"substrate": "BaS3", "film": "MoO3", "fit": 1}, "method": "One abrupt interface between two stoichiometric slabs in vacuum, at 0 K, with the film strained to the substrate. Indices are on the axes of each space group's standard setting. Each crystal was relaxed beforehand in r²SCAN+rVV10 in VASP. The learned potential PET-MAD ranked its faces and endings, and with D3 chose the arrangement, and but for magnetic metals and some other magnets set the film's thinning and inner displacements and each slab's far face, which DFT holds as they are. r²SCAN+rVV10 in our DFT code (PAW, 480 eV, dipole correction) relaxed up to 6 Å on each side of the interface, and the same atoms of each slab alone, for up to three pairs of endings. The values are those of the pair with the highest work of separation less the cost of its two cuts, which is the potential's less what the bare slabs gain in DFT. Band edges are those of the unstrained bulk crystals in HSE06, plus any spin–orbit shift from r²SCAN in VASP, lined up by the atoms' potentials in each slab's middle, and followed to the interface along any field there.", "check_against_measurements": {"summary": "The valence offsets were compared with published measurements on 103 pairs, whatever face was measured, and the conduction offsets on 40, many of them derived from measured gaps. They were 0.91 and 0.93 eV off (root mean square). Half of the valence offsets were within 0.38 eV, but 19 missed by over 1 eV, and the worst by 3.9 eV. Sorted afterwards, those with a face that is said to be made neutral by a partly filled plane, or with a warning of a field, did no better than predicting no change, and those with a gap of over 6 eV were about 1.2 eV off. The work and the dipole are unchecked. About a fifth of the library was added after this comparison: most of its magnets, ordered alloys and semimetals, every crystal of over 24 atoms, and those with Pr, Nd or a noble gas.", "properties": {"valence offset": {"bar": "missed, with a mean error in a change of 0.92 eV, against a bar of 0.35 and 1.76 for predicting no change", "least_change_taken_as_resolved": "0.95 eV"}, "conduction offset": {"bar": "missed, with a mean error in a change of 0.70 eV, against a bar of 0.35 and 1.42 for predicting no change", "least_change_taken_as_resolved": "0.95 eV"}}}, "warnings": ["Nothing tests how far the two crystals would react in time, or whether this interface could be grown. Other faces, endings or oxygen contents can give very different values."], "caution": "Some of these results are doubtful; see the notes after them.", "substrate": {"formula": "BaS3", "space_group": "P-42_1m", "lattice_lengths_A": [6.869, 6.869, 4.164], "face": "(100)", "cells_in_the_ending": 1, "outer_planes_before_relaxing": "S, BaS at 1.2 Å, S at 2.5 Å", "on_the_relaxed_bare_face": "each element's outermost atom lies at a depth of 0.0 Å for S and 1.5 Å for Ba", "hse06_gap_eV": 2.45, "r2scan_rvv10_gap_without_spin_orbit_coupling_eV": 1.77, "spin_orbit_coupling_included": true, "bare_ionisation_energy_eV": 5.9, "bare_electron_affinity_eV": 3.45}, "film": {"formula": "MoO3", "space_group": "Pnma", "lattice_lengths_A": [13.616, 3.687, 3.901], "face": "(100)", "cells_in_the_ending": 1, "outer_planes_before_relaxing": "O, MoO at 1.8 Å, O at 2.2 Å", "on_the_relaxed_bare_face": "each element's outermost atom lies at a depth of 0.0 Å for O and 1.7 Å for Mo", "note": "The lattice lengths are the unstrained crystal's, and the bare levels the strained film's.", "hse06_gap_eV": 3.2, "r2scan_rvv10_gap_without_spin_orbit_coupling_eV": 2.25, "spin_orbit_coupling_included": true, "bare_ionisation_energy_eV": 9.6, "bare_electron_affinity_eV": 6.4}, "fit": "4 cells of MoO₃(100) on 2 of BaS₃(100), with [021] along [01-1], in 57.2 Å² and 144 atoms; the film is strained by +3.6% and −4.0% in the plane and +0.9% along its normal", "values": {"valence_offset_eV": -2.81, "conduction_offset_eV": -2.06, "work_of_separation_J_per_m2": 0.35, "shortest_distance_across_A": 2.65, "interface_dipole_eV": 0.89, "alignment": "staggered (type II), with the lower conduction edge in MoO₃ and the higher valence edge in BaS₃"}, "standard_errors": {"valence_offset_eV": 0.2, "conduction_offset_eV": 0.2, "interface_dipole_eV": 0.2}, "definitions": {"valence_offset_eV": "The film's valence edge less the substrate's.", "conduction_offset_eV": "The film's conduction edge less the substrate's.", "work_of_separation_J_per_m2": "The energy to part the interface into two relaxed slabs, with the film still strained.", "shortest_distance_across_A": "The shortest distance between an atom of the substrate and one of the film.", "interface_dipole_eV": "How far joining raises the film's levels against the substrate's, from where a common vacuum level puts them.", "standard_errors": "Rough allowances for tied endings, a field in a slab, charge in r²SCAN's bands or a semimetal's gap on the k-mesh. They aren't statistical, and leave out the method's own error."}, "search": ["the learned potential PET-MAD, with D3's dispersion, relaxed 32 placings, and has a work of separation of 0.54 J/m² for this one", "BaS₃ ends, before relaxing and in one cell of its face, in S, BaS at 1.2 Å, S at 2.5 Å", "MoO₃ ends, before relaxing and in one cell of its face, in O, MoO at 1.8 Å, O at 2.2 Å"], "other_endings": [], "bonding": "shortest distance across 2.65 Å (O–S, the film's atom first); contacts within 1.17 times their covalent radii and 0.7 Å of both atoms' shortest: O–Ba 5.2 per nm² at 2.82–3.23 Å", "structure": {"cell_A": [[4.164, 6.869, 0.0], [-4.164, 6.869, 0.0], [0.0, 0.0, 56.0]], "symbols": "S Ba S S S Ba S S S Ba S S S Ba S S S Ba S S S Ba S S S Ba S S S Ba S S S Ba S S S Ba S S S Ba S S S Ba S S O Mo O O O O Mo O O Mo O O O O Mo O O Mo O O O O Mo O O Mo O O O O Mo O O Mo O O O O Mo O O Mo O O O O Mo O O Mo O O O O Mo O O Mo O O O O Mo O O Mo O O O O Mo O O Mo O O O O Mo O O Mo O O O O Mo O O Mo O O O O Mo O", "substrate_atoms": 48, "positions_from_the_learned_potential_A": [[-2.03, 8.3, 7.35], [-0.02, 3.36, 8.82], [-0.91, 7.01, 8.48], [2.14, 5.71, 9.73], [-2.18, 9.04, 10.89], [-0.03, 13.69, 12.05], [0.86, 3.41, 12.12], [1.99, 4.67, 13.31], [-1.99, 8.1, 14.28], [0.0, 3.43, 15.51], [-0.86, 6.87, 15.51], [2.18, 5.64, 16.74], [-2.18, 9.07, 17.72], [0.0, 0.0, 18.95], [0.86, 3.43, 18.95], [1.99, 4.67, 20.18], [-1.99, 8.1, 21.15], [-0.0, 3.43, 22.42], [-0.87, 6.85, 22.39], [2.22, 5.67, 23.65], [-2.2, 8.95, 24.56], [4.12, 6.86, 25.99], [0.77, 3.44, 25.6], [1.91, 4.65, 26.76], [2.14, 8.3, 7.35], [-0.02, 10.23, 8.82], [3.26, 7.01, 8.48], [-2.03, 5.71, 9.73], [1.99, 9.04, 10.89], [-0.03, 6.82, 12.05], [0.86, 10.28, 12.12], [-2.18, 4.67, 13.31], [2.18, 8.1, 14.28], [0.0, 10.3, 15.51], [3.3, 6.87, 15.51], [-1.99, 5.64, 16.74], [1.99, 9.07, 17.72], [0.0, 6.87, 18.95], [0.86, 10.3, 18.95], [-2.18, 4.67, 20.18], [2.18, 8.1, 21.15], [0.0, 10.28, 22.45], [3.32, 6.85, 22.36], [-1.96, 5.67, 23.68], [1.95, 8.95, 24.6], [-0.08, 6.96, 26.1], [0.88, 10.28, 25.8], [-2.13, 4.62, 26.93], [-3.05, 5.69, 48.65], [-2.95, 5.52, 47.0], [-2.06, 4.04, 46.8], [-0.53, 11.85, 46.41], [-1.03, 2.37, 44.54], [0.49, 10.18, 44.17], [1.38, 8.72, 43.95], [1.47, 8.56, 42.29], [-2.17, 4.27, 41.69], [-2.27, 4.43, 40.03], [-1.09, 2.46, 39.82], [0.52, 10.11, 39.44], [-2.1, 4.15, 37.65], [-0.49, 11.8, 37.28], [0.69, 9.82, 37.07], [0.58, 9.99, 35.41], [-3.06, 5.69, 34.82], [-2.97, 5.53, 33.17], [-2.08, 4.06, 32.95], [-0.54, 11.83, 32.52], [-1.16, 2.45, 30.73], [0.47, 10.14, 29.95], [1.36, 8.68, 30.04], [1.55, 8.19, 28.41], [-0.97, 2.26, 48.65], [-0.87, 2.08, 47.0], [0.02, 0.61, 46.8], [1.55, 8.42, 46.41], [-3.12, 5.81, 44.54], [2.58, 6.75, 44.17], [-0.7, 12.15, 43.95], [-0.61, 12.0, 42.29], [-0.09, 0.83, 41.69], [-0.19, 1.0, 40.03], [-3.17, 5.89, 39.82], [2.6, 6.67, 39.44], [-0.02, 0.72, 37.65], [1.59, 8.36, 37.28], [2.77, 6.39, 37.07], [2.67, 6.55, 35.41], [-0.98, 2.26, 34.82], [-0.9, 2.1, 33.17], [-0.0, 0.63, 32.93], [1.51, 8.45, 32.58], [-3.08, 5.75, 30.68], [2.56, 6.81, 30.58], [-0.73, 12.27, 30.14], [-0.55, 12.54, 28.47], [0.07, 7.41, 48.65], [0.17, 7.24, 47.0], [1.06, 5.76, 46.8], [-1.57, 6.7, 46.41], [2.09, 4.09, 44.54], [-0.55, 5.03, 44.17], [0.34, 3.56, 43.95], [0.43, 3.41, 42.29], [0.95, 5.99, 41.69], [0.85, 6.15, 40.03], [2.03, 4.17, 39.82], [-0.52, 4.95, 39.44], [1.02, 5.87, 37.65], [-1.53, 6.65, 37.28], [-0.35, 4.67, 37.07], [-0.46, 4.83, 35.41], [0.07, 7.41, 34.82], [0.16, 7.24, 33.17], [1.06, 5.77, 32.93], [-1.57, 6.68, 32.5], [2.09, 4.12, 30.46], [-0.53, 5.05, 30.02], [0.29, 3.53, 30.09], [0.29, 2.93, 28.52], [2.15, 3.98, 48.65], [2.25, 3.8, 47.0], [-1.02, 9.19, 46.8], [0.51, 3.27, 46.41], [0.01, 7.52, 44.54], [-2.63, 8.47, 44.17], [-1.74, 7.0, 43.95], [-1.65, 6.85, 42.29], [-1.13, 9.42, 41.69], [-1.23, 9.58, 40.03], [-0.05, 7.61, 39.82], [-2.6, 8.39, 39.44], [-1.06, 9.3, 37.65], [0.55, 3.21, 37.28], [-2.44, 8.1, 37.07], [-2.54, 8.27, 35.41], [2.15, 3.97, 34.82], [2.22, 3.81, 33.17], [-1.07, 9.2, 32.93], [0.49, 3.29, 32.49], [-0.01, 7.54, 30.71], [-2.66, 8.43, 30.49], [-1.75, 7.01, 30.17], [-1.65, 7.07, 28.44]], "relaxed_positions_A": [[-2.03, 8.3, 7.35], [-0.02, 3.36, 8.82], [-0.91, 7.01, 8.48], [2.14, 5.71, 9.73], [-2.18, 9.04, 10.89], [-0.03, 13.69, 12.05], [0.86, 3.41, 12.12], [1.99, 4.67, 13.31], [-1.99, 8.1, 14.28], [0.0, 3.43, 15.51], [-0.86, 6.87, 15.51], [2.18, 5.64, 16.74], [-2.18, 9.07, 17.72], [0.0, 0.0, 18.95], [0.86, 3.43, 18.95], [1.99, 4.67, 20.18], [-1.99, 8.1, 21.15], [-0.0, 3.42, 22.39], [-0.86, 6.87, 22.39], [2.19, 5.66, 23.64], [-2.22, 8.97, 24.56], [4.16, 6.77, 25.85], [0.74, 3.44, 25.61], [1.91, 4.6, 26.8], [2.14, 8.3, 7.35], [-0.02, 10.23, 8.82], [3.26, 7.01, 8.48], [-2.03, 5.71, 9.73], [1.99, 9.04, 10.89], [-0.03, 6.82, 12.05], [0.86, 10.28, 12.12], [-2.18, 4.67, 13.31], [2.18, 8.1, 14.28], [0.0, 10.3, 15.51], [3.3, 6.87, 15.51], [-1.99, 5.64, 16.74], [1.99, 9.07, 17.72], [0.0, 6.87, 18.95], [0.86, 10.3, 18.95], [-2.18, 4.67, 20.18], [2.18, 8.1, 21.15], [0.0, 10.28, 22.42], [3.31, 6.85, 22.36], [-1.97, 5.65, 23.66], [1.97, 8.99, 24.6], [-0.05, 6.95, 25.94], [0.9, 10.29, 25.83], [-2.07, 4.59, 26.99], [-3.06, 5.74, 48.52], [-2.96, 5.57, 46.87], [-2.08, 4.09, 46.67], [-0.54, 11.9, 46.28], [-1.05, 2.42, 44.41], [0.48, 10.23, 44.04], [1.37, 8.76, 43.82], [1.46, 8.61, 42.16], [-2.18, 4.32, 41.56], [-2.28, 4.48, 39.9], [-1.1, 2.5, 39.69], [0.51, 10.15, 39.31], [-2.12, 4.2, 37.52], [-0.5, 11.85, 37.15], [0.67, 9.87, 36.94], [0.57, 10.03, 35.28], [-3.07, 5.74, 34.69], [-2.96, 5.56, 33.03], [-2.07, 4.09, 32.84], [-0.54, 11.88, 32.42], [-1.14, 2.49, 30.73], [0.46, 10.22, 29.99], [1.36, 8.74, 30.03], [1.53, 8.31, 28.4], [-0.98, 2.31, 48.52], [-0.88, 2.13, 46.87], [0.01, 0.65, 46.67], [1.54, 8.47, 46.28], [-3.13, 5.86, 44.41], [2.56, 6.8, 44.04], [-0.71, 12.2, 43.82], [-0.62, 12.05, 42.16], [-0.1, 0.88, 41.56], [-0.2, 1.04, 39.9], [-3.18, 5.94, 39.69], [2.59, 6.72, 39.31], [-0.03, 0.76, 37.52], [1.58, 8.41, 37.15], [2.76, 6.43, 36.94], [2.65, 6.6, 35.28], [-0.99, 2.31, 34.69], [-0.9, 2.13, 33.03], [-0.0, 0.66, 32.83], [1.5, 8.49, 32.47], [-3.1, 5.84, 30.67], [2.55, 6.84, 30.46], [-0.7, 12.28, 30.07], [-0.46, 12.56, 28.41], [0.06, 7.46, 48.52], [0.16, 7.28, 46.87], [1.05, 5.81, 46.67], [-1.59, 6.75, 46.28], [2.08, 4.14, 44.41], [-0.56, 5.08, 44.04], [0.33, 3.61, 43.82], [0.42, 3.46, 42.16], [0.94, 6.03, 41.56], [0.84, 6.2, 39.9], [2.02, 4.22, 39.69], [-0.54, 5.0, 39.31], [1.01, 5.92, 37.52], [-1.54, 6.69, 37.15], [-0.37, 4.72, 36.94], [-0.47, 4.88, 35.28], [0.05, 7.46, 34.69], [0.16, 7.28, 33.03], [1.05, 5.8, 32.83], [-1.58, 6.74, 32.45], [2.09, 4.17, 30.51], [-0.56, 5.11, 30.06], [0.31, 3.59, 30.11], [0.32, 3.09, 28.51], [2.14, 4.03, 48.52], [2.24, 3.85, 46.87], [-1.03, 9.24, 46.67], [0.5, 3.32, 46.28], [-0.01, 7.57, 44.41], [-2.64, 8.52, 44.04], [-1.75, 7.05, 43.82], [-1.66, 6.89, 42.16], [-1.14, 9.47, 41.56], [-1.24, 9.63, 39.9], [-0.06, 7.66, 39.69], [-2.62, 8.44, 39.31], [-1.08, 9.35, 37.52], [0.54, 3.26, 37.15], [-2.45, 8.15, 36.94], [-2.55, 8.32, 35.28], [2.13, 4.02, 34.69], [2.24, 3.85, 33.03], [-1.05, 9.24, 32.83], [0.5, 3.32, 32.4], [-0.03, 7.61, 30.68], [-2.67, 8.47, 30.38], [-1.74, 7.05, 30.06], [-1.6, 7.12, 28.35]], "largest_force_eV_per_A": 0.131}, "notes_on_the_results": {"warnings": ["The slab of BaS₃ carries a field, by which its levels are put 0.20 eV higher at the interface than in its middle. The values are less sure for that.", "In r²SCAN's narrower gaps the two crystals' bands overlap, so charge that passes between them may make the offsets too small."]}, "run_times": ["structure search with the learned potential PET-MAD and D3 (144 atoms): 441 s on 16 vCPUs (AMD EPYC).", "r²SCAN+rVV10 potentials and edges of a bulk crystal in our DFT code, 2 runs (8 to 16 atoms): 6 to 10 s each on 16 vCPUs (AMD EPYC, Intel Xeon).", "HSE06 band edges of a bulk crystal in our DFT code, 2 runs (8 to 16 atoms): 13 to 15 s each on 16 vCPUs (Intel Xeon).", "r²SCAN+rVV10 relaxation of a slab in our DFT code, 3 runs (48 to 144 atoms): 28 to 1,001 s each on 16 vCPUs (AMD EPYC, Intel Xeon).", "r²SCAN+rVV10 single point of a slab in our DFT code, 3 runs (48 to 144 atoms): 28 to 220 s each on 16 vCPUs (AMD EPYC)."]}